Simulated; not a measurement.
{"series": "The ideal strength of fcc crystals in tension along [1 1 1]", "what_changes": "the crystal", "about": "These values are gathered from the members' own records, and the series may have further members that aren't given here. A pair of members is compared in the methods that have both. The methods disagree on it if two put it in opposite orders, each by more than any stated margin, and it's otherwise too close to tell if one is within that margin. Signs are counted likewise. A percentage is null where the mean size is within the margin. Agreement between methods doesn't show that they're right.", "quantities": [{"quantity": "the peak stress, in GPa", "methods_and_checks": ["The ideal strength is the first peak of the true stress against the engineering strain, along a path that keeps the cell's periodicity and the symmetry that the load leaves. It is an upper bound for a crystal with no defects, and real ones usually fail far below it. Each functional followed its own path in VASP 6.6.1 (a patched build). On the cases calculated so far, the main method missed its check against published measurements, most of them taken from abstracts or at second hand: the limit in tension should be at least the strength of the best whiskers, nanowires and sheets, and was 2.4 times that at the median of 31 axes. But it was over 10% below in 5, mostly fcc metals along [1 1 0], whose measurements are themselves doubtful. Over all, the order was right in 84% of the pairs whose measurements differ by over 30%."], "members": [{"member": "fcc Al", "note": "In r²SCAN the path becomes unstable at about 16.7% strain and 11.6 GPa, which is 94% of its highest stress, by a soft phonon at q = (0.5, 0.5, -0.5). Beyond that the crystal would leave this path. It may fail there, or turn into a less symmetric form that carries more, which wasn't followed.", "r2SCAN": 12.4, "PBEsol": 11.8, "RPBE": 10.2}, {"member": "fcc Co", "note": "In PBEsol the path becomes unstable at about 10.3% strain and 29.8 GPa, which is 72% of its highest stress, by a soft phonon at q = (0.5, 0.5, -0.5). Beyond that the crystal would leave this path. It may fail there, or turn into a less symmetric form that carries more, which wasn't followed. The functionals peak at very different strains, so they may not fail in the same way.", "PBEsol": 41.2, "r2SCAN": 36.3, "RPBE": 32.6}, {"member": "fcc Ni", "note": "In PBEsol the path becomes unstable at about 13.7% strain and 32.8 GPa, which is 84% of its highest stress, by a soft phonon at q = (0.5, 0.5, -0.5). Beyond that the crystal would leave this path. It may fail there, or turn into a less symmetric form that carries more, which wasn't followed.", "PBEsol": 38.9, "r2SCAN": 36.0, "RPBE": 30.8}, {"member": "fcc Cu", "note": "In r²SCAN the path becomes unstable at about 11.5% strain and 19.1 GPa, which is 80% of its highest stress, by a long elastic wave that runs along about (1, 0, 0) in x, y and z and moves the atoms along (0, -0.1, -1). Beyond that the crystal would leave this path. It may fail there, or turn into a less symmetric form that carries more, which wasn't followed.", "r2SCAN": 24.1, "PBEsol": 25.5, "RPBE": 18.7}, {"member": "fcc Ru", "note": "In r²SCAN the path becomes unstable at about 3.3% strain and 18.0 GPa, which is 35% of its highest stress, by a soft phonon at q = (1, 0, 0). Beyond that the crystal would leave this path. It may fail there, or turn into a less symmetric form that carries more, which wasn't followed.", "r2SCAN": 52.0, "PBEsol": 54.5, "RPBE": 46.0}, {"member": "fcc Rh", "note": "In r²SCAN the path becomes unstable at about 9.0% strain and 30.0 GPa, which is 76% of its highest stress, by a soft phonon at q = (0, 0.5, -0.5). Beyond that the crystal would leave this path. It may fail there, or turn into a less symmetric form that carries more, which wasn't followed. At the highest stress, r²SCAN has a state with moments of up to 0.73 μB that is 12.2 meV an atom lower. On the same structure its stress is about 35.4 GPa, against 39.7 without spin.", "r2SCAN": 39.7, "PBEsol": 43.0, "RPBE": 34.4}, {"member": "fcc Pd", "note": "In r²SCAN the path becomes unstable at about 8.0% strain and 11.9 GPa, which is 52% of its highest stress, by a long elastic wave that runs along about (0.5, 0.9, 0) in x, y and z and moves the atoms along (0.1, 0, 1). Beyond that the crystal would leave this path. It may fail there, or turn into a less symmetric form that carries more, which wasn't followed. r²SCAN gives the unstrained Pd moments of up to 0.46 μB, which lower it by 13 meV an atom. It isn't a ferromagnet, so that was taken as the functional's error, and its own atoms were given no moments.", "r2SCAN": 22.7, "PBEsol": 26.5, "RPBE": 18.9}, {"member": "fcc Ag", "note": "In r²SCAN the path becomes unstable at about 9.3% strain and 8.72 GPa, which is 70% of its highest stress, by a long elastic wave that runs along about (0.5, 0.9, 0) in x, y and z and moves the atoms along (0.1, 0, 1). Beyond that the crystal would leave this path. It may fail there, or turn into a less symmetric form that carries more, which wasn't followed.", "r2SCAN": 12.4, "PBEsol": 14.8, "RPBE": 8.94}, {"member": "fcc Ir", "note": "In r²SCAN the path becomes unstable at about 7.5% strain and 37.2 GPa, which is 74% of its highest stress, by a soft phonon at q = (0, 0.5, -0.5). Beyond that the crystal would leave this path. It may fail there, or turn into a less symmetric form that carries more, which wasn't followed.", "r2SCAN": 50.3, "PBEsol": 52.1, "RPBE": 43.9}, {"member": "fcc Pt", "note": "In r²SCAN the path becomes unstable at about 4.4% strain and 6.48 GPa, which is 28% of its highest stress, by a long elastic wave that runs along about (1, 0, 0) in x, y and z and moves the atoms along (0, 0.1, -1). Beyond that the crystal would leave this path. It may fail there, or turn into a less symmetric form that carries more, which wasn't followed. r²SCAN gives the unstrained Pt moments of up to 0.41 μB, which lower it by 3 meV an atom. It isn't a ferromagnet, so that was taken as the functional's error, and its own atoms were given no moments. Pt's strength depends on the smearing. In a test of one shear in PBEsol, raising that from 0.2 to 0.35 eV raised the peak by 14%.", "r2SCAN": 22.8, "PBEsol": 26.8, "RPBE": 19.9}, {"member": "fcc Au", "note": "In r²SCAN the path becomes unstable at about 4.5% strain and 3.17 GPa, which is 42% of its highest stress, by a long elastic wave that runs along about (-0.5, -0.9, 0) in x, y and z and moves the atoms along (0, 0, 1). Beyond that the crystal would leave this path. It may fail there, or turn into a less symmetric form that carries more, which wasn't followed.", "r2SCAN": 7.6, "PBEsol": 10.9, "RPBE": 5.83}], "agreement": {"margin": 0.2, "all methods": {"on_each_member's_sign": {"agree": 11, "disagree": 0}, "on_each_pair's_order": {"agree": 51, "disagree": 3, "too_close_to_tell": 1}}, "PBEsol against r2SCAN": {"on_each_member's_sign": {"agree": 11, "disagree": 0}, "on_each_pair's_order": {"agree": 51, "disagree": 2, "too_close_to_tell": 2}, "mean_difference": 2.7, "mean_absolute_difference_as_percent_of_the_mean_size": 9.8, "mean_absolute_difference_in_changes_between_members_as_percent_of_their_mean_size": 9.4}, "RPBE against r2SCAN": {"on_each_member's_sign": {"agree": 11, "disagree": 0}, "on_each_pair's_order": {"agree": 51, "disagree": 1, "too_close_to_tell": 3}, "mean_difference": -4.19, "mean_absolute_difference_as_percent_of_the_mean_size": 14.6, "mean_absolute_difference_in_changes_between_members_as_percent_of_their_mean_size": 10.3}}}, {"quantity": "the strain at the peak, in per cent", "methods_and_checks": ["The ideal strength is the first peak of the true stress against the engineering strain, along a path that keeps the cell's periodicity and the symmetry that the load leaves. It is an upper bound for a crystal with no defects, and real ones usually fail far below it. Each functional followed its own path in VASP 6.6.1 (a patched build). On the cases calculated so far, the main method missed its check against published measurements, most of them taken from abstracts or at second hand: the limit in tension should be at least the strength of the best whiskers, nanowires and sheets, and was 2.4 times that at the median of 31 axes. But it was over 10% below in 5, mostly fcc metals along [1 1 0], whose measurements are themselves doubtful. Over all, the order was right in 84% of the pairs whose measurements differ by over 30%."], "members": [{"member": "fcc Al", "note": "In r²SCAN the path becomes unstable at about 16.7% strain and 11.6 GPa, which is 94% of its highest stress, by a soft phonon at q = (0.5, 0.5, -0.5). Beyond that the crystal would leave this path. It may fail there, or turn into a less symmetric form that carries more, which wasn't followed.", "r2SCAN": 22.5, "PBEsol": 30.0, "RPBE": 30.0}, {"member": "fcc Co", "note": "In PBEsol the path becomes unstable at about 10.3% strain and 29.8 GPa, which is 72% of its highest stress, by a soft phonon at q = (0.5, 0.5, -0.5). Beyond that the crystal would leave this path. It may fail there, or turn into a less symmetric form that carries more, which wasn't followed. The functionals peak at very different strains, so they may not fail in the same way.", "PBEsol": 25.0, "r2SCAN": 15.0, "RPBE": 25.0}, {"member": "fcc Ni", "note": "In PBEsol the path becomes unstable at about 13.7% strain and 32.8 GPa, which is 84% of its highest stress, by a soft phonon at q = (0.5, 0.5, -0.5). Beyond that the crystal would leave this path. It may fail there, or turn into a less symmetric form that carries more, which wasn't followed.", "PBEsol": 25.0, "r2SCAN": 25.0, "RPBE": 25.0}, {"member": "fcc Cu", "note": "In r²SCAN the path becomes unstable at about 11.5% strain and 19.1 GPa, which is 80% of its highest stress, by a long elastic wave that runs along about (1, 0, 0) in x, y and z and moves the atoms along (0, -0.1, -1). Beyond that the crystal would leave this path. It may fail there, or turn into a less symmetric form that carries more, which wasn't followed.", "r2SCAN": 22.5, "PBEsol": 22.5, "RPBE": 22.5}, {"member": "fcc Ru", "note": "In r²SCAN the path becomes unstable at about 3.3% strain and 18.0 GPa, which is 35% of its highest stress, by a soft phonon at q = (1, 0, 0). Beyond that the crystal would leave this path. It may fail there, or turn into a less symmetric form that carries more, which wasn't followed.", "r2SCAN": 20.0, "PBEsol": 20.0, "RPBE": 20.0}, {"member": "fcc Rh", "note": "In r²SCAN the path becomes unstable at about 9.0% strain and 30.0 GPa, which is 76% of its highest stress, by a soft phonon at q = (0, 0.5, -0.5). Beyond that the crystal would leave this path. It may fail there, or turn into a less symmetric form that carries more, which wasn't followed. At the highest stress, r²SCAN has a state with moments of up to 0.73 μB that is 12.2 meV an atom lower. On the same structure its stress is about 35.4 GPa, against 39.7 without spin.", "r2SCAN": 20.0, "PBEsol": 20.0, "RPBE": 20.0}, {"member": "fcc Pd", "note": "In r²SCAN the path becomes unstable at about 8.0% strain and 11.9 GPa, which is 52% of its highest stress, by a long elastic wave that runs along about (0.5, 0.9, 0) in x, y and z and moves the atoms along (0.1, 0, 1). Beyond that the crystal would leave this path. It may fail there, or turn into a less symmetric form that carries more, which wasn't followed. r²SCAN gives the unstrained Pd moments of up to 0.46 μB, which lower it by 13 meV an atom. It isn't a ferromagnet, so that was taken as the functional's error, and its own atoms were given no moments.", "r2SCAN": 27.5, "PBEsol": 27.5, "RPBE": 25.0}, {"member": "fcc Ag", "note": "In r²SCAN the path becomes unstable at about 9.3% strain and 8.72 GPa, which is 70% of its highest stress, by a long elastic wave that runs along about (0.5, 0.9, 0) in x, y and z and moves the atoms along (0.1, 0, 1). Beyond that the crystal would leave this path. It may fail there, or turn into a less symmetric form that carries more, which wasn't followed.", "r2SCAN": 21.3, "PBEsol": 22.5, "RPBE": 20.0}, {"member": "fcc Ir", "note": "In r²SCAN the path becomes unstable at about 7.5% strain and 37.2 GPa, which is 74% of its highest stress, by a soft phonon at q = (0, 0.5, -0.5). Beyond that the crystal would leave this path. It may fail there, or turn into a less symmetric form that carries more, which wasn't followed.", "r2SCAN": 17.5, "PBEsol": 17.5, "RPBE": 17.5}, {"member": "fcc Pt", "note": "In r²SCAN the path becomes unstable at about 4.4% strain and 6.48 GPa, which is 28% of its highest stress, by a long elastic wave that runs along about (1, 0, 0) in x, y and z and moves the atoms along (0, 0.1, -1). Beyond that the crystal would leave this path. It may fail there, or turn into a less symmetric form that carries more, which wasn't followed. r²SCAN gives the unstrained Pt moments of up to 0.41 μB, which lower it by 3 meV an atom. It isn't a ferromagnet, so that was taken as the functional's error, and its own atoms were given no moments. Pt's strength depends on the smearing. In a test of one shear in PBEsol, raising that from 0.2 to 0.35 eV raised the peak by 14%.", "r2SCAN": 25.0, "PBEsol": 22.5, "RPBE": 22.5}, {"member": "fcc Au", "note": "In r²SCAN the path becomes unstable at about 4.5% strain and 3.17 GPa, which is 42% of its highest stress, by a long elastic wave that runs along about (-0.5, -0.9, 0) in x, y and z and moves the atoms along (0, 0, 1). Beyond that the crystal would leave this path. It may fail there, or turn into a less symmetric form that carries more, which wasn't followed.", "r2SCAN": 16.7, "PBEsol": 17.5, "RPBE": 15.0}], "agreement": {"margin": 2.0, "all methods": {"on_each_member's_sign": {"agree": 11, "disagree": 0}, "on_each_pair's_order": {"agree": 32, "disagree": 9, "too_close_to_tell": 14}}, "PBEsol against r2SCAN": {"on_each_member's_sign": {"agree": 11, "disagree": 0}, "on_each_pair's_order": {"agree": 34, "disagree": 9, "too_close_to_tell": 12}, "mean_difference": 1.55, "mean_absolute_difference_as_percent_of_the_mean_size": 9.4, "mean_absolute_difference_in_changes_between_members_as_percent_of_their_mean_size": 77.7}, "RPBE against r2SCAN": {"on_each_member's_sign": {"agree": 11, "disagree": 0}, "on_each_pair's_order": {"agree": 33, "disagree": 9, "too_close_to_tell": 13}, "mean_difference": 0.864, "mean_absolute_difference_as_percent_of_the_mean_size": 10.9, "mean_absolute_difference_in_changes_between_members_as_percent_of_their_mean_size": 87.7}}}]}